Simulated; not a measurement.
{"series": "Wet etching by H₃O⁺ (hydrolysis), with 2 further water molecules: In(OH)₂(H₂O) bound to an element of group V", "what_changes": "the group that leaves", "about": "These values are gathered from the members' own records, and the series may have further members that aren't given here. A pair of members is compared in the methods that have both. The methods disagree on it if two put it in opposite orders, each by more than any stated margin, and it's otherwise too close to tell if one is within that margin. Signs are counted likewise. A percentage is null where the mean size is within the margin. Agreement between methods doesn't show that they're right.", "quantities": [{"quantity": "the free-energy barrier at 25 °C, in kJ/mol, as the largest rise from the separate reactants, their complex or an intermediate", "methods_and_checks": ["Each cluster is a free molecule, whose name gives the bond that breaks after a dash, or as atoms 1 and 2 of its SMILES, and one step's rate isn't a film's etch rate. The functionals' values are def2-TZVPD single points by PySCF 2.15.1, in SMD water unless another continuum is named, on B3LYP-D4's structures, which a learned potential proposed, and with B3LYP-D4's vibrations. Any CCSD(T) is Psi4 1.11's DLPNO, with MP2's correction to the basis limit and ωB97M-V's solvation. The separate reactants are the cluster alone, and the etchant with its waters, each at 1 mol/L but for water, which is pure. Every method's barrier is along the path whose top is the lowest found by ωB97M-V, though it may start from a minimum beside that path, and every method's highest free energy is on that same path, which needn't be the lowest by the other methods. These calculations missed their check against measurements. ωB97M-V's barriers are 13 kJ/mol (17%) off on average for molecules in water, and order 49 of 53 clearly different pairs rightly, but its differences are about as far off as the measured ones are large. Against films' etch rates it's 27 kJ/mol (30%) off for Si, Ge and their compounds, and 44 (54%) too low for metals' oxides. It orders only 24 of 35 clear pairs of films rightly, and wrongly makes nitride faster than silica in dilute HF, and Ge slower than Si in H₂O₂.", "A metal starts with at most four neighbours here, fewer than it has in many solids, and so may react far more easily than its film. Its levels include its uptake of water, which is taken to be fast, so they aren't like for like with a nonmetal's. It can take up only the case's own few waters, which it shares with any second metal, so it may still have too few.", "Water's own path also runs in such a bath, so a barrier above water's doesn't mean that this etchant slows the step."], "members": [{"member": "In(OH)₂(H₂O)–PH₂", "note": "Hydrolysis.", "ωB97M-V": 91.1, "PBE0-D3(BJ)": 72.1, "r²SCAN-D4": 75.1, "LC-ωPBE-D3(BJ)": 71.0, "CCSD(T)": 89.3, "ωB97M-V in C-PCM": 96.8}, {"member": "In(OH)₂(H₂O)–AsH₂", "note": "Hydrolysis.", "ωB97M-V": 104.5, "PBE0-D3(BJ)": 86.5, "r²SCAN-D4": 90.9, "LC-ωPBE-D3(BJ)": 81.9, "ωB97M-V in C-PCM": 124.3}], "agreement": {"margin": 4.0, "all methods": {"on_each_member's_sign": {"agree": 2, "disagree": 0}, "on_each_pair's_order": {"agree": 1, "disagree": 0}}, "PBE0-D3(BJ) against ωB97M-V": {"on_each_member's_sign": {"agree": 2, "disagree": 0}, "on_each_pair's_order": {"agree": 1, "disagree": 0}, "mean_difference": -18.5, "mean_absolute_difference_as_percent_of_the_mean_size": 18.9, "mean_absolute_difference_in_changes_between_members_as_percent_of_their_mean_size": 7.5}, "r²SCAN-D4 against ωB97M-V": {"on_each_member's_sign": {"agree": 2, "disagree": 0}, "on_each_pair's_order": {"agree": 1, "disagree": 0}, "mean_difference": -14.8, "mean_absolute_difference_as_percent_of_the_mean_size": 15.1, "mean_absolute_difference_in_changes_between_members_as_percent_of_their_mean_size": 17.9}, "LC-ωPBE-D3(BJ) against ωB97M-V": {"on_each_member's_sign": {"agree": 2, "disagree": 0}, "on_each_pair's_order": {"agree": 1, "disagree": 0}, "mean_difference": -21.3, "mean_absolute_difference_as_percent_of_the_mean_size": 21.8, "mean_absolute_difference_in_changes_between_members_as_percent_of_their_mean_size": 18.7}, "ωB97M-V in C-PCM against ωB97M-V": {"on_each_member's_sign": {"agree": 2, "disagree": 0}, "on_each_pair's_order": {"agree": 1, "disagree": 0}, "mean_difference": 12.8, "mean_absolute_difference_as_percent_of_the_mean_size": 13.0, "mean_absolute_difference_in_changes_between_members_as_percent_of_their_mean_size": 105.2}}}, {"quantity": "the path's highest free energy above the separate reactants at 25 °C, in kJ/mol", "methods_and_checks": ["Each cluster is a free molecule, whose name gives the bond that breaks after a dash, or as atoms 1 and 2 of its SMILES, and one step's rate isn't a film's etch rate. The functionals' values are def2-TZVPD single points by PySCF 2.15.1, in SMD water unless another continuum is named, on B3LYP-D4's structures, which a learned potential proposed, and with B3LYP-D4's vibrations. Any CCSD(T) is Psi4 1.11's DLPNO, with MP2's correction to the basis limit and ωB97M-V's solvation. The separate reactants are the cluster alone, and the etchant with its waters, each at 1 mol/L but for water, which is pure. Every method's barrier is along the path whose top is the lowest found by ωB97M-V, though it may start from a minimum beside that path, and every method's highest free energy is on that same path, which needn't be the lowest by the other methods. These calculations missed their check against measurements. ωB97M-V's barriers are 13 kJ/mol (17%) off on average for molecules in water, and order 49 of 53 clearly different pairs rightly, but its differences are about as far off as the measured ones are large. Against films' etch rates it's 27 kJ/mol (30%) off for Si, Ge and their compounds, and 44 (54%) too low for metals' oxides. It orders only 24 of 35 clear pairs of films rightly, and wrongly makes nitride faster than silica in dilute HF, and Ge slower than Si in H₂O₂.", "A metal starts with at most four neighbours here, fewer than it has in many solids, and so may react far more easily than its film. Its levels include its uptake of water, which is taken to be fast, so they aren't like for like with a nonmetal's. It can take up only the case's own few waters, which it shares with any second metal, so it may still have too few.", "Water's own path also runs in such a bath, so a barrier above water's doesn't mean that this etchant slows the step."], "members": [{"member": "In(OH)₂(H₂O)–PH₂", "ωB97M-V": 40.0, "PBE0-D3(BJ)": 30.6, "r²SCAN-D4": 24.9, "LC-ωPBE-D3(BJ)": 27.1, "CCSD(T)": 43.6, "ωB97M-V in C-PCM": 26.8}, {"member": "In(OH)₂(H₂O)–AsH₂", "ωB97M-V": 52.2, "PBE0-D3(BJ)": 36.3, "r²SCAN-D4": 38.0, "LC-ωPBE-D3(BJ)": 35.8, "ωB97M-V in C-PCM": 57.6}], "agreement": {"margin": 4.0, "all methods": {"on_each_member's_sign": {"agree": 2, "disagree": 0}, "on_each_pair's_order": {"agree": 1, "disagree": 0}}, "PBE0-D3(BJ) against ωB97M-V": {"on_each_member's_sign": {"agree": 2, "disagree": 0}, "on_each_pair's_order": {"agree": 1, "disagree": 0}, "mean_difference": -12.7, "mean_absolute_difference_as_percent_of_the_mean_size": 27.4, "mean_absolute_difference_in_changes_between_members_as_percent_of_their_mean_size": 53.3}, "r²SCAN-D4 against ωB97M-V": {"on_each_member's_sign": {"agree": 2, "disagree": 0}, "on_each_pair's_order": {"agree": 1, "disagree": 0}, "mean_difference": -14.7, "mean_absolute_difference_as_percent_of_the_mean_size": 31.8, "mean_absolute_difference_in_changes_between_members_as_percent_of_their_mean_size": 7.4}, "LC-ωPBE-D3(BJ) against ωB97M-V": {"on_each_member's_sign": {"agree": 2, "disagree": 0}, "on_each_pair's_order": {"agree": 1, "disagree": 0}, "mean_difference": -14.7, "mean_absolute_difference_as_percent_of_the_mean_size": 31.8, "mean_absolute_difference_in_changes_between_members_as_percent_of_their_mean_size": 28.7}, "ωB97M-V in C-PCM against ωB97M-V": {"on_each_member's_sign": {"agree": 2, "disagree": 0}, "on_each_pair's_order": {"agree": 1, "disagree": 0}, "mean_difference": -3.9, "mean_absolute_difference_as_percent_of_the_mean_size": 20.2, "mean_absolute_difference_in_changes_between_members_as_percent_of_their_mean_size": 152.5}}}]}